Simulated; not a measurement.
{"series": "Pairs of Ga on a site of Mg with a defect on a site of Mg in rock-salt MgO, at the charge +2", "what_changes": "the partner", "about": "These values are gathered from the members' own records, and the series may have further members that aren't given here. A pair of members is compared in the methods that have both. The methods disagree on it if two put it in opposite orders, each by more than any stated margin, and it's otherwise too close to tell if one is within that margin. Signs are counted likewise. A percentage is null where the mean size is within the margin. Agreement between methods doesn't show that they're right.", "quantities": [{"quantity": "the relaxation volume with the Fermi level tied to the conduction band's edge, in Å³", "methods_and_checks": ["Plane-wave PAW DFT, from supercells' stresses, with each method on its own lattice. Against measurements, and as a share of their mean size, HSE06 missed the volumes of 12 dopants in Si, Ge, GaAs and diamond by 20% on average, the pressure shifts of 16 levels in Si, Ge, GaAs and InP by 19%, and the traceless dipoles of 6 defects in Si and diamond by 26%, with every clear sign right. Most of those levels' shifts are largely the band's own. No other host was checked, and so no oxide or nitride."], "members": [{"member": "Al on a site of Mg", "note": "In the search this pair lay above its separated parts at every Fermi level, so it isn't bound, and would last only while they can't move.", "HSE06": 18.2, "DD-r²SCAN": 18.0, "r²SCAN": 17.5}, {"member": "B on a site of Mg", "HSE06": 23.5, "DD-r²SCAN": 22.9, "r²SCAN": 22.5}, {"member": "Ga on a site of Mg", "note": "In the search this pair lay above its separated parts at every Fermi level, so it isn't bound, and would last only while they can't move.", "HSE06": 21.0, "DD-r²SCAN": 20.6, "r²SCAN": 20.3}, {"member": "Sc on a site of Mg", "note": "In the search this pair lay above its separated parts at every Fermi level, so it isn't bound, and would last only while they can't move.", "HSE06": 26.1, "DD-r²SCAN": 26.1, "r²SCAN": 25.4}, {"member": "Ti on a site of Mg", "note": "In the search this pair lay above its separated parts at every Fermi level, so it isn't bound, and would last only while they can't move.", "HSE06": 23.7, "DD-r²SCAN": 23.8, "r²SCAN": 23.0}], "agreement": {"margin": 0.7, "all methods": {"on_each_member's_sign": {"agree": 5, "disagree": 0}, "on_each_pair's_order": {"agree": 9, "disagree": 0, "too_close_to_tell": 1}}, "DD-r²SCAN against HSE06": {"on_each_member's_sign": {"agree": 5, "disagree": 0}, "on_each_pair's_order": {"agree": 9, "disagree": 0, "too_close_to_tell": 1}, "mean_difference": -0.22, "mean_absolute_difference_as_percent_of_the_mean_size": 1.2, "mean_absolute_difference_in_changes_between_members_as_percent_of_their_mean_size": 9.7}, "r²SCAN against HSE06": {"on_each_member's_sign": {"agree": 5, "disagree": 0}, "on_each_pair's_order": {"agree": 9, "disagree": 0, "too_close_to_tell": 1}, "mean_difference": -0.76, "mean_absolute_difference_as_percent_of_the_mean_size": 3.4, "mean_absolute_difference_in_changes_between_members_as_percent_of_their_mean_size": 3.2}}}]}